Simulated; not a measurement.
{"material": "P2₁/c La₂SiO₅(010) on Fm-3m PbTe(100)", "family": "junctions of semiconductors and insulators", "design": {"substrate": "PbTe", "film": "La2SiO5", "fit": 1}, "method": "One abrupt interface between two stoichiometric slabs in vacuum, at 0 K, with the film strained to the substrate. Indices are on the axes of each space group's standard setting. Each crystal was relaxed beforehand in r²SCAN+rVV10 in VASP. The learned potential PET-MAD ranked its faces and endings, and with D3 chose the arrangement, and but for magnetic metals and some other magnets set the film's thinning and inner displacements and each slab's far face, which DFT holds as they are. r²SCAN+rVV10 in our DFT code (PAW, 480 eV, dipole correction) relaxed up to 6 Å on each side of the interface, and the same atoms of each slab alone, for up to three pairs of endings. The values are those of the pair with the highest work of separation less the cost of its two cuts, which is the potential's less what the bare slabs gain in DFT. Band edges are those of the unstrained bulk crystals in HSE06, plus any spin–orbit shift, lined up by the atoms' potentials in each slab's middle, and followed to the interface along any field there. The spin–orbit shifts of PbTe are HSE06's own, on that build. They're how far the whole zone's edges move, against the mean potential, when the coupling is turned on. The spin–orbit shifts of La₂SiO₅ are from r²SCAN in VASP.", "check_against_measurements": {"summary": "The valence offsets were compared with published measurements on 103 pairs, whatever face was measured, and the conduction offsets on 40, many of them derived from measured gaps. They were 0.91 and 0.93 eV off (root mean square). Half of the valence offsets were within 0.38 eV, but 19 missed by over 1 eV, and the worst by 3.9 eV. Sorted afterwards, those with a face that is said to be made neutral by a partly filled plane, or with a warning of a field, did no better than predicting no change, and those with a gap of over 6 eV were about 1.2 eV off. The work and the dipole are unchecked. About a fifth of the library was added after this comparison: most of its magnets, ordered alloys and semimetals, every crystal of over 24 atoms, and those with Pr, Nd or a noble gas.", "properties": {"valence offset": {"bar": "missed, with a mean error in a change of 0.92 eV, against a bar of 0.35 and 1.76 for predicting no change", "least_change_taken_as_resolved": "0.95 eV"}, "conduction offset": {"bar": "missed, with a mean error in a change of 0.70 eV, against a bar of 0.35 and 1.42 for predicting no change", "least_change_taken_as_resolved": "0.95 eV"}}}, "known_limit": "Our DFT code often warns that a k-mesh, which is shifted off Γ, lacks the crystal's symmetry. For 107 bulk crystals with that warning, the HSE06 gaps were within 0.1 eV of VASP's. Its effect on the slabs is untested.", "warnings": ["Only those faces of La₂SiO₅ that have small cells were tried, so it may have one of lower energy.", "Nothing tests how far the two crystals would react in time, or whether this interface could be grown. Other faces, endings or oxygen contents can give very different values."], "caution": "Some of these results are doubtful; see the notes after them.", "substrate": {"formula": "PbTe", "space_group": "Fm-3m", "lattice_lengths_A": [6.508, 6.508, 6.508], "face": "(100)", "cells_in_the_ending": 1, "outer_planes_before_relaxing": "PbTe, PbTe at 3.3 Å", "on_the_relaxed_bare_face": "each element's outermost atom lies at a depth of 0.0 Å for Te and 0.2 Å for Pb", "hse06_gap_eV": 0.2, "r2scan_rvv10_gap_without_spin_orbit_coupling_eV": 1.03, "spin_orbit_coupling_included": true, "bare_ionisation_energy_eV": 4.7, "bare_electron_affinity_eV": 4.5}, "film": {"formula": "La2SiO5", "space_group": "P2_1/c", "lattice_lengths_A": [9.279, 7.502, 7.012], "face": "(010)", "cells_in_the_ending": 1, "outer_planes_before_relaxing": "O, La₂O₂ at 0.8 Å, SiO at 1.3 Å, O at 1.6 Å", "on_the_relaxed_bare_face": "each element's outermost atom lies at a depth of 0.0 Å for O, 0.9 Å for La and 1.1 Å for Si", "note": "The lattice lengths are the unstrained crystal's, and the bare levels the strained film's.", "hse06_gap_eV": 6.24, "r2scan_rvv10_gap_without_spin_orbit_coupling_eV": 5.07, "spin_orbit_coupling_included": true, "bare_ionisation_energy_eV": 6.93, "bare_electron_affinity_eV": 0.69}, "fit": "2 cells of La₂SiO₅(010) on 6 of PbTe(100), with [100] along [011], in 127.1 Å² and 244 atoms; the film is strained by +4.0% and −0.9% in the plane and −2.6% along its normal", "values": {"valence_offset_eV": -2.54, "conduction_offset_eV": 3.51, "work_of_separation_J_per_m2": 0.53, "shortest_distance_across_A": 2.29, "interface_dipole_eV": -0.31, "alignment": "straddling (type I), with the lower conduction edge in PbTe and the higher valence edge in PbTe"}, "standard_errors": {}, "definitions": {"valence_offset_eV": "The film's valence edge less the substrate's.", "conduction_offset_eV": "The film's conduction edge less the substrate's.", "work_of_separation_J_per_m2": "The energy to part the interface into two relaxed slabs, with the film still strained.", "shortest_distance_across_A": "The shortest distance between an atom of the substrate and one of the film.", "interface_dipole_eV": "How far joining raises the film's levels against the substrate's, from where a common vacuum level puts them."}, "search": ["the learned potential PET-MAD, with D3's dispersion, relaxed 32 placings, and has a work of separation of 0.56 J/m² for this one", "PbTe ends, before relaxing and in one cell of its face, in PbTe, PbTe at 3.3 Å", "La₂SiO₅ ends, before relaxing and in one cell of its face, in O, La₂O₂ at 0.8 Å, SiO at 1.3 Å, O at 1.6 Å"], "other_endings": [], "bonding": "shortest distance across 2.29 Å (O–Pb, the film's atom first); contacts within 1.17 times their covalent radii and 0.7 Å of both atoms' shortest: O–Pb 1.6 per nm² at 2.29–2.38 Å, La–Te 4.7 per nm² at 3.50–4.00 Å, La–Pb 3.9 per nm² at 3.78–4.04 Å", "structure": {"cell_A": [[-9.203, 0.0, 0.0], [-4.602, -13.805, 0.0], [0.0, 0.0, 53.76]], "symbols": "Pb Te Pb Te Pb Te Pb Te Pb Te Pb Te Pb Te Pb Te Pb Te Pb Te Pb Te Pb Te Pb Te Pb Te Pb Te Pb Te Pb Te Pb Te Pb Te Pb Te Pb Te Pb Te Pb Te Pb Te Pb Te Pb Te Pb Te Pb Te Pb Te Pb Te Pb Te Pb Te Pb Te Pb Te Pb Te Pb Te Pb Te Pb Te Pb Te Pb Te Pb Te Pb Te O La O O La Si O O O O Si La O O La O O La O O La Si O O O O Si La O O La O O La O O La Si O O O O Si La O O La O O La O O La Si O O O O Si La O O La O O La O O La Si O O O O Si La O O La O O La O O La Si O O O O Si La O O La O O La O O La Si O O O O Si La O O La O O La O O La Si O O O O Si La O O La O O La O O La Si O O O O Si La O O La O O La O O La Si O O O O Si La O O La O", "substrate_atoms": 84, "positions_from_the_learned_potential_A": [[-9.21, -9.19, 7.11], [-6.91, -6.9, 6.96], [-6.9, -6.9, 10.08], [-9.2, -9.21, 10.18], [-9.2, -9.2, 13.47], [-6.9, -6.9, 13.47], [-6.9, -6.9, 16.72], [-9.2, -9.2, 16.72], [-9.2, -9.2, 19.98], [-6.9, -6.9, 19.98], [-6.92, -6.88, 23.23], [-9.18, -9.19, 23.23], [-8.86, -9.09, 26.62], [-6.84, -6.79, 26.28], [-9.21, -4.59, 7.11], [-6.91, -2.3, 6.96], [-6.9, -2.3, 10.08], [-9.2, -4.61, 10.18], [-9.2, -4.6, 13.47], [-6.9, -2.3, 13.47], [-6.9, -2.3, 16.72], [-9.2, -4.6, 16.72], [-9.2, -4.6, 19.98], [-6.9, -2.3, 19.98], [-6.95, -2.32, 23.33], [-9.28, -4.63, 23.28], [-9.31, -4.79, 26.32], [-7.05, -2.46, 26.43], [-4.61, -9.19, 7.11], [-2.31, -6.9, 6.96], [-11.5, -6.9, 10.08], [-4.6, -9.21, 10.18], [-4.6, -9.2, 13.47], [-2.3, -6.9, 13.47], [-2.3, -6.9, 16.72], [-4.6, -9.2, 16.72], [-4.6, -9.2, 19.98], [-2.3, -6.9, 19.98], [-11.52, -7.0, 23.3], [-4.65, -9.25, 23.26], [-4.7, -9.26, 26.25], [-2.39, -7.01, 26.44], [-4.61, -4.59, 7.11], [-2.31, -2.3, 6.96], [-2.3, -2.3, 10.08], [-4.6, -4.61, 10.18], [-4.6, -4.6, 13.47], [-2.3, -2.3, 13.47], [-2.3, -2.3, 16.72], [-4.6, -4.6, 16.72], [-4.6, -4.6, 19.98], [-2.3, -2.3, 19.98], [-2.31, -2.22, 23.31], [-4.57, -4.57, 23.28], [-4.53, -4.73, 26.27], [-2.29, -2.32, 26.52], [-9.21, -13.79, 7.11], [-6.91, -11.5, 6.96], [-6.9, -11.5, 10.08], [-4.6, -0.0, 10.18], [-4.6, -0.0, 13.47], [-6.9, -11.5, 13.47], [-6.9, -11.5, 16.72], [-4.6, -0.0, 16.72], [-4.6, -0.0, 19.98], [-6.9, -11.5, 19.98], [-7.0, -11.56, 23.29], [-4.65, -0.03, 23.23], [-4.73, -0.28, 26.74], [-6.94, -11.57, 26.52], [-4.61, -13.79, 7.11], [-11.51, -11.5, 6.96], [-11.5, -11.5, 10.08], [-9.2, -0.0, 10.18], [0.0, 0.0, 13.47], [-11.5, -11.5, 13.47], [-11.5, -11.5, 16.72], [0.0, 0.0, 16.72], [0.0, 0.0, 19.98], [-11.5, -11.5, 19.98], [-11.41, -11.48, 23.35], [-13.79, -13.77, 23.4], [-13.6, -13.68, 26.49], [-11.46, -11.42, 26.55], [-5.47, -6.56, 46.8], [-6.71, -4.85, 45.76], [-0.63, -0.5, 46.06], [-8.87, -4.03, 46.04], [-10.33, -5.79, 45.95], [-4.47, -7.05, 45.66], [-8.15, -6.68, 45.47], [-5.94, -2.51, 45.22], [-4.5, -5.78, 44.59], [-2.61, -1.45, 44.69], [-6.12, -1.05, 44.48], [-9.53, -2.43, 44.43], [-1.88, -4.48, 44.26], [-10.01, -7.62, 44.12], [-4.06, -3.4, 43.86], [-5.19, -1.08, 43.15], [-6.39, -4.57, 43.29], [-5.23, -6.9, 42.49], [-8.87, -3.98, 42.43], [-0.75, -0.94, 42.35], [-10.69, -5.99, 42.33], [-7.35, -4.4, 42.01], [-3.8, -4.98, 41.88], [-3.43, -2.43, 41.66], [-7.28, -5.79, 41.15], [-6.87, -3.24, 40.93], [-3.39, -3.82, 40.81], [-9.2, -2.29, 40.52], [-9.94, -7.28, 40.5], [-1.85, -4.24, 40.43], [-5.43, -1.31, 40.31], [-4.32, -3.65, 39.51], [-5.48, -7.1, 39.67], [-6.58, -4.76, 38.86], [-0.7, -0.79, 38.75], [-8.79, -3.83, 38.67], [-10.35, -5.74, 38.65], [-4.54, -7.27, 38.36], [-8.02, -6.69, 38.24], [-6.13, -2.34, 38.03], [-4.57, -5.89, 37.49], [-2.68, -1.54, 37.28], [-6.16, -0.95, 37.16], [-9.55, -2.49, 36.87], [-1.91, -4.4, 36.85], [-10.0, -7.43, 36.77], [-4.12, -3.46, 36.66], [-5.22, -1.13, 35.85], [-6.37, -4.58, 36.01], [-5.27, -6.91, 35.21], [-8.84, -3.98, 35.1], [-0.76, -0.95, 35.02], [-10.7, -5.94, 35.0], [-7.31, -4.41, 34.71], [-3.83, -4.99, 34.59], [-3.42, -2.44, 34.37], [-7.27, -5.8, 33.86], [-6.89, -3.25, 33.63], [-3.35, -3.83, 33.51], [-9.22, -2.24, 33.18], [-9.95, -7.29, 33.16], [-1.82, -4.24, 33.1], [-5.46, -1.33, 33.07], [-4.3, -3.66, 32.22], [-5.55, -7.14, 32.28], [-6.62, -4.82, 31.64], [-0.66, -0.55, 31.43], [-8.77, -3.75, 31.26], [-10.38, -5.79, 31.13], [-4.61, -7.17, 30.95], [-8.08, -6.77, 30.79], [-6.11, -2.43, 30.78], [-4.77, -5.69, 30.25], [-2.53, -1.6, 30.18], [-6.19, -1.04, 29.92], [-9.55, -2.41, 29.55], [-1.82, -4.23, 29.56], [-10.12, -7.76, 29.54], [-3.93, -3.37, 29.68], [-5.05, -1.22, 28.8], [-7.78, -13.46, 46.8], [-9.01, -11.75, 45.76], [-2.93, -7.4, 46.06], [-11.17, -10.93, 46.04], [-12.63, -12.69, 45.95], [-2.17, -0.15, 45.66], [-10.45, -13.58, 45.47], [-8.24, -9.41, 45.22], [-6.8, -12.68, 44.59], [-4.91, -8.35, 44.69], [-8.42, -7.96, 44.48], [-11.83, -9.33, 44.43], [-4.18, -11.38, 44.26], [-7.71, -0.71, 44.12], [-6.36, -10.3, 43.86], [-7.49, -7.99, 43.15], [-8.7, -11.47, 43.29], [-7.53, -13.8, 42.49], [-11.17, -10.88, 42.43], [-3.05, -7.84, 42.35], [-12.99, -12.9, 42.33], [-9.65, -11.3, 42.01], [-6.11, -11.89, 41.88], [-5.73, -9.33, 41.66], [-9.58, -12.7, 41.15], [-9.17, -10.14, 40.93], [-5.69, -10.72, 40.81], [-11.5, -9.19, 40.52], [-7.63, -0.38, 40.5], [-4.15, -11.15, 40.43], [-7.73, -8.22, 40.31], [-6.62, -10.55, 39.51], [-3.18, -0.2, 39.67], [-8.88, -11.67, 38.86], [-3.0, -7.7, 38.75], [-11.09, -10.73, 38.67], [-12.65, -12.64, 38.65], [-2.24, -0.37, 38.36], [-10.32, -13.59, 38.24], [-8.43, -9.24, 38.03], [-6.87, -12.79, 37.49], [-4.98, -8.44, 37.28], [-8.46, -7.86, 37.16], [-11.85, -9.39, 36.87], [-4.21, -11.3, 36.85], [-7.7, -0.53, 36.77], [-6.42, -10.36, 36.66], [-7.52, -8.03, 35.85], [-8.67, -11.48, 36.01], [-2.97, -0.01, 35.21], [-11.15, -10.88, 35.1], [-3.06, -7.85, 35.02], [-13.0, -12.85, 35.0], [-9.61, -11.31, 34.71], [-6.13, -11.89, 34.59], [-5.72, -9.34, 34.37], [-9.59, -12.7, 33.87], [-9.18, -10.15, 33.64], [-5.64, -10.73, 33.52], [-11.52, -9.13, 33.14], [-7.64, -0.43, 33.21], [-4.11, -11.13, 33.13], [-7.75, -8.22, 33.05], [-6.58, -10.59, 32.23], [-3.17, -0.23, 32.45], [-8.94, -11.72, 31.69], [-3.05, -7.52, 31.37], [-11.11, -10.64, 31.24], [-12.67, -12.64, 31.18], [-2.26, -0.28, 31.1], [-10.4, -13.63, 30.99], [-8.45, -9.34, 30.98], [-7.11, -12.67, 30.33], [-4.93, -8.42, 29.94], [-8.58, -8.09, 29.93], [-11.93, -9.35, 29.49], [-4.22, -11.14, 29.6], [-7.71, -0.71, 29.48], [-6.33, -10.38, 29.73], [-7.73, -8.64, 28.67]], "relaxed_positions_A": [[-9.21, -9.19, 7.11], [-6.91, -6.9, 6.96], [-6.9, -6.9, 10.08], [-9.2, -9.21, 10.18], [-9.2, -9.2, 13.47], [-6.9, -6.9, 13.47], [-6.9, -6.9, 16.72], [-9.2, -9.2, 16.72], [-9.2, -9.2, 19.98], [-6.9, -6.9, 19.98], [-6.91, -6.87, 23.23], [-9.18, -9.18, 23.22], [-8.86, -9.06, 26.59], [-6.84, -6.76, 26.3], [-9.21, -4.59, 7.11], [-6.91, -2.3, 6.96], [-6.9, -2.3, 10.08], [-9.2, -4.61, 10.18], [-9.2, -4.6, 13.47], [-6.9, -2.3, 13.47], [-6.9, -2.3, 16.72], [-9.2, -4.6, 16.72], [-9.2, -4.6, 19.98], [-6.9, -2.3, 19.98], [-6.96, -2.31, 23.3], [-9.27, -4.62, 23.24], [-9.34, -4.76, 26.28], [-7.07, -2.44, 26.41], [-4.61, -9.19, 7.11], [-2.31, -6.9, 6.96], [-11.5, -6.9, 10.08], [-4.6, -9.21, 10.18], [-4.6, -9.2, 13.47], [-2.3, -6.9, 13.47], [-2.3, -6.9, 16.72], [-4.6, -9.2, 16.72], [-4.6, -9.2, 19.98], [-2.3, -6.9, 19.98], [-11.52, -7.0, 23.29], [-4.64, -9.24, 23.24], [-4.74, -9.23, 26.23], [-2.39, -6.98, 26.46], [-4.61, -4.59, 7.11], [-2.31, -2.3, 6.96], [-2.3, -2.3, 10.08], [-4.6, -4.61, 10.18], [-4.6, -4.6, 13.47], [-2.3, -2.3, 13.47], [-2.3, -2.3, 16.72], [-4.6, -4.6, 16.72], [-4.6, -4.6, 19.98], [-2.3, -2.3, 19.98], [-2.29, -2.2, 23.31], [-4.58, -4.57, 23.22], [-4.51, -4.7, 26.21], [-2.28, -2.3, 26.51], [-9.21, -13.79, 7.11], [-6.91, -11.5, 6.96], [-6.9, -11.5, 10.08], [-4.6, -0.0, 10.18], [-4.6, 0.0, 13.47], [-6.9, -11.5, 13.47], [-6.9, -11.5, 16.72], [-4.6, 0.0, 16.72], [-4.6, 0.0, 19.98], [-6.9, -11.5, 19.98], [-7.0, -11.56, 23.29], [-4.64, -0.03, 23.23], [-4.74, -0.28, 26.73], [-6.93, -11.55, 26.5], [-4.61, -13.79, 7.11], [-11.51, -11.5, 6.96], [-11.5, -11.5, 10.08], [-9.2, -0.0, 10.18], [0.0, 0.0, 13.47], [-11.5, -11.5, 13.47], [-11.5, -11.5, 16.72], [0.0, 0.0, 16.72], [0.0, 0.0, 19.98], [-11.5, -11.5, 19.98], [-11.39, -11.47, 23.36], [-13.79, -13.76, 23.37], [-13.59, -13.65, 26.48], [-11.43, -11.41, 26.58], [-5.47, -6.56, 46.8], [-6.7, -4.85, 45.76], [-0.63, -0.5, 46.05], [-8.87, -4.03, 46.03], [-10.32, -5.79, 45.95], [-4.47, -7.05, 45.66], [-8.14, -6.68, 45.47], [-5.94, -2.51, 45.21], [-4.5, -5.78, 44.59], [-2.61, -1.45, 44.69], [-6.12, -1.05, 44.48], [-9.53, -2.43, 44.42], [-1.87, -4.48, 44.26], [-10.0, -7.62, 44.12], [-4.06, -3.4, 43.86], [-5.19, -1.08, 43.15], [-6.39, -4.57, 43.29], [-5.23, -6.9, 42.49], [-8.87, -3.98, 42.43], [-0.75, -0.94, 42.35], [-10.69, -5.99, 42.33], [-7.35, -4.4, 42.0], [-3.8, -4.98, 41.88], [-3.42, -2.43, 41.66], [-7.27, -5.79, 41.15], [-6.87, -3.24, 40.93], [-3.38, -3.82, 40.81], [-9.2, -2.29, 40.52], [-9.93, -7.28, 40.5], [-1.85, -4.24, 40.43], [-5.43, -1.31, 40.31], [-4.32, -3.65, 39.51], [-5.47, -7.1, 39.66], [-6.58, -4.76, 38.86], [-0.7, -0.79, 38.75], [-8.78, -3.83, 38.67], [-10.35, -5.74, 38.65], [-4.54, -7.27, 38.36], [-8.02, -6.69, 38.24], [-6.12, -2.34, 38.03], [-4.57, -5.89, 37.49], [-2.67, -1.54, 37.27], [-6.16, -0.95, 37.16], [-9.55, -2.49, 36.87], [-1.91, -4.4, 36.84], [-9.99, -7.43, 36.77], [-4.11, -3.46, 36.66], [-5.22, -1.13, 35.85], [-6.37, -4.58, 36.01], [-5.26, -6.91, 35.21], [-8.84, -3.98, 35.09], [-0.76, -0.95, 35.02], [-10.69, -5.94, 35.0], [-7.31, -4.41, 34.71], [-3.82, -4.99, 34.59], [-3.42, -2.44, 34.37], [-7.26, -5.8, 33.86], [-6.89, -3.25, 33.62], [-3.35, -3.82, 33.51], [-9.22, -2.25, 33.18], [-9.95, -7.29, 33.16], [-1.82, -4.24, 33.08], [-5.45, -1.34, 33.06], [-4.3, -3.65, 32.22], [-5.55, -7.14, 32.29], [-6.61, -4.83, 31.64], [-0.66, -0.55, 31.44], [-8.77, -3.77, 31.24], [-10.37, -5.8, 31.12], [-4.61, -7.17, 30.96], [-8.08, -6.78, 30.78], [-6.11, -2.45, 30.78], [-4.77, -5.7, 30.25], [-2.52, -1.6, 30.18], [-6.19, -1.06, 29.91], [-9.54, -2.42, 29.55], [-1.82, -4.23, 29.56], [-10.12, -7.78, 29.54], [-3.92, -3.37, 29.7], [-5.05, -1.25, 28.78], [-7.77, -13.46, 46.8], [-9.01, -11.75, 45.76], [-2.93, -7.4, 46.05], [-11.17, -10.93, 46.03], [-12.62, -12.69, 45.95], [-2.17, -0.15, 45.66], [-10.44, -13.58, 45.47], [-8.24, -9.41, 45.21], [-6.8, -12.68, 44.59], [-4.91, -8.35, 44.69], [-8.42, -7.96, 44.48], [-11.83, -9.33, 44.42], [-4.17, -11.38, 44.26], [-7.7, -0.71, 44.12], [-6.36, -10.3, 43.86], [-7.49, -7.99, 43.15], [-8.69, -11.47, 43.29], [-7.53, -13.8, 42.49], [-11.17, -10.88, 42.43], [-3.05, -7.84, 42.35], [-12.99, -12.9, 42.33], [-9.65, -11.3, 42.0], [-6.1, -11.89, 41.88], [-5.72, -9.33, 41.66], [-9.57, -12.7, 41.15], [-9.17, -10.14, 40.93], [-5.69, -10.72, 40.81], [-11.5, -9.19, 40.52], [-7.63, -0.38, 40.5], [-4.15, -11.15, 40.43], [-7.73, -8.22, 40.31], [-6.62, -10.55, 39.51], [-3.17, -0.2, 39.66], [-8.88, -11.67, 38.86], [-3.0, -7.7, 38.75], [-11.08, -10.73, 38.67], [-12.65, -12.64, 38.65], [-2.24, -0.37, 38.36], [-10.32, -13.59, 38.24], [-8.43, -9.24, 38.03], [-6.87, -12.79, 37.49], [-4.97, -8.44, 37.27], [-8.46, -7.86, 37.16], [-11.85, -9.39, 36.87], [-4.21, -11.3, 36.84], [-7.69, -0.53, 36.77], [-6.41, -10.36, 36.66], [-7.52, -8.03, 35.85], [-8.67, -11.48, 36.01], [-2.96, -0.01, 35.21], [-11.14, -10.88, 35.09], [-3.06, -7.85, 35.02], [-13.0, -12.85, 35.0], [-9.61, -11.31, 34.71], [-6.12, -11.89, 34.59], [-5.72, -9.34, 34.37], [-9.58, -12.71, 33.87], [-9.18, -10.15, 33.63], [-5.64, -10.73, 33.52], [-11.51, -9.14, 33.14], [-7.64, -0.42, 33.21], [-4.11, -11.13, 33.11], [-7.74, -8.23, 33.04], [-6.58, -10.59, 32.22], [-3.17, -0.23, 32.45], [-8.93, -11.73, 31.7], [-3.05, -7.52, 31.37], [-11.1, -10.66, 31.23], [-12.65, -12.66, 31.18], [-2.26, -0.28, 31.1], [-10.39, -13.65, 30.98], [-8.45, -9.36, 30.97], [-7.12, -12.67, 30.32], [-4.93, -8.42, 29.94], [-8.58, -8.11, 29.91], [-11.94, -9.36, 29.49], [-4.22, -11.15, 29.61], [-7.71, -0.72, 29.47], [-6.32, -10.38, 29.74], [-7.74, -8.67, 28.65]], "largest_force_eV_per_A": 0.069}, "notes_on_the_results": {"warnings": ["Spin–orbit coupling may close or invert PbTe's gap, so its edges may be out by a few tenths of an eV.", "The comparison with measurements had no search of the whole zone, and took every spin–orbit shift from r²SCAN, so it doesn't test how the edges of PbTe are found here."]}, "run_times": ["structure search with the learned potential PET-MAD and D3 (244 atoms): 470 s on 16 vCPUs (AMD EPYC).", "r²SCAN+rVV10 potentials and edges of a bulk crystal in our DFT code, 2 runs (2 to 32 atoms): 8 to 19 s each on 16 vCPUs (Intel Xeon).", "HSE06 band edges of a bulk crystal in our DFT code (2 atoms): 7 s on 16 vCPUs (AMD EPYC).", "HSE06 band edges of a bulk crystal in our DFT code (32 atoms): 12 s on 60 vCPUs (AMD EPYC).", "r²SCAN+rVV10 relaxation of a slab in our DFT code, 3 runs (84 to 244 atoms): 37 to 1,450 s each on 16 vCPUs (AMD EPYC).", "r²SCAN+rVV10 single point of a slab in our DFT code (244 atoms): 435 s on 60 vCPUs (Intel Xeon).", "r²SCAN+rVV10 single point of a slab in our DFT code, 2 runs (84 to 160 atoms): 54 to 522 s each on 16 vCPUs (AMD EPYC, Intel Xeon).", "HSE06 band edges of PbTe, at listed points and over the zone, in our DFT code (2 atoms): 8 s on 16 vCPUs (AMD EPYC).", "HSE06 band edges of PbTe over the zone, without and with spin–orbit coupling, each started from r²SCAN, in our DFT code (2 atoms): 23 s on 16 vCPUs (Intel Xeon).", "HSE06 band edges of La₂SiO₅, at listed points and over the zone, in our DFT code (32 atoms): 32 s on 16 vCPUs (AMD EPYC)."]}